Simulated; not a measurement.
{"subject": "a clean grain boundary", "material": "WC (WC type)", "boundary": "(32-52) twin boundary", "method": "Plane-wave PAW DFT in our DFT code, at 0 K, without vibrations or spin–orbit coupling. The cell is a periodic bicrystal of 96 atoms, with two equivalent boundaries about 13 Å apart. r²SCAN relaxed its atoms (to 0.01 eV/Å, from a shaken start in place of the program's test for saddles) and its third vector, with the other two held at r²SCAN's bulk lattice. The boundary's energy is the bicrystal's excess over the perfect crystal, on the same k-points in the plane. The work of separation is the energy to part one boundary into two faces in the same repeat, so it has no plastic work and no larger reconstruction. The faces are as the cut leaves them, and may keep part of the boundary. r²SCAN relaxed the faces on a coarser mesh, and their energy is on the bicrystal's. The values in PBEsol and RPBE are single points on r²SCAN's structures, scaled evenly to each method's own bulk volume. The bicrystal's mesh has 88 k-points, a Gaussian smearing of 0.15 eV is extrapolated to none, and the smooth cutoff's middle is 450 eV in r²SCAN, 450 eV in PBEsol and 450 eV in RPBE. The search for lower electronic states was on for these energies.", "search": "Potentials only proposed the structures. 1,555 trials, many with annealing, varied the grains' slide and the boundary's number of atoms, in repeats of up to 2 coincidence cells, at the crystal's own composition. Most ran on the learned potential NEP89, and the learned potential PET-MAD ranked the best. The first two searches, which were independent, ended on the same energy. r²SCAN relaxed 4 candidates, and this is the lowest that ended soundly, or the simplest within 0.003 J/m² plus 0.7% of it. The cut is the weakest that the potential found among 78 flat and wavy ones, with the two weakest compared in r²SCAN.", "lab_check": "Our energies of conducting compounds' boundaries have no lab check, as we found no usable measurement.", "our_tests": "These are of samples from all our crystals. Of 62 boundaries searched again, about three times as long and from other seeds, 4 fell by 3 to 5% in energy and no other by over 1%. In 30, grains 1.7 times as thick changed the energy by 1.3% on average (at most 6.5%), and the excess volume by 0.03 Å (10% of its mean). Relaxing 13 again, with no symmetry and the program's own tolerances and test for saddles, left 12 within 0.5%, while one grain of the other transformed. On six, VASP's r²SCAN was within 3% of our DFT code's in the work of separation, and in the energy within 4%, or 0.003 J/m² for a twin of 0.02.", "doubts": ["Its work of separation is an upper bound, as a larger repeat or a further search may find a weaker cut."], "geometry": {"relation": "The upper grain is the lower one turned by 180° about the boundary's normal.", "disorientation_deg": 64, "lower_grain's_directions": {"x": "[-12-1-3]"}, "r²SCAN_lattice_constants_A": [2.913, 2.913, 2.836], "in_series": ["twins by 180° about the boundary's normal"]}, "boundary_energy_J_m2": {"r²SCAN": 3.666, "PBEsol": 3.704, "RPBE": 3.37}, "work_of_separation_J_m2": {"r²SCAN": 5.18, "PBEsol": 5.49, "RPBE": 4.38}, "agreement": "The methods agree on the sign of the boundary's energy, and span 9% of r²SCAN's value. The methods agree on the sign of the work of separation, and span 21% of r²SCAN's value.", "r²SCAN_plain_faces": {"about": "r²SCAN relaxed the perfect crystal's slab, 14 Å thick or more and in its smallest repeat, at the flat cut on this plane that the potential found weakest. Where the grains' planes differ, it's the mean of their two slabs. The work to those faces is the work of that cleaving less the boundary's energy.", "work_of_cleaving_the_perfect_crystal_J_m2": 8.83, "work_of_separation_to_those_faces_J_m2": 5.17}, "r²SCAN_form": {"about": "A bond joins unlike atoms within 2.75 Å, so any between like atoms go uncounted. An atom is disturbed if its nearest shells, of twelve or more atoms, lie, as a root mean square, over a tenth of the shortest bond from their places in either grain. A hole's radius is the distance from its middle to the nearest nucleus. Counts are for one boundary.", "excess_volume_A3_per_A2": 0.29, "repeat_in_coincidence_cells": 1, "repeat's_area_A2": 38.9, "the_boundary's_plane_is": "no mirror or glide plane", "disturbed_atoms_per_nm2": 48.9, "net_bonds_missing_per_nm2": 12.9, "bonds_cut_in_separation_per_nm2": 23.1, "shortest_distances_A": {"bicrystal": {"C–C": 2.68, "C–W": 2.04, "W–W": 2.63}, "bulk": {"C–C": 2.84, "C–W": 2.2, "W–W": 2.84}}, "roomiest_hole's_radius_A": {"bicrystal": 2.04, "bulk": 1.82}}, "r²SCAN_sites": {"about": "The 12 most disturbed of the boundary's unlike sites, and then the bulk's.", "columns": ["element", "height_over_the_boundary_A", "in_each_repeat", "bonds", "shortest_bond_A", "mean_bond_A", "voronoi_volume_A3", "bader_charge_e"], "rows": [["C", 0.91, 1, 6, 2.17, 2.27, 11.5, -1.49], ["C", -0.84, 1, 5, 2.05, 2.15, 11.4, -1.49], ["W", -0.19, 1, 5, 2.04, 2.24, 12.0, 1.21], ["C", 0.62, 1, 5, 2.11, 2.18, 11.2, -1.37], ["W", 0.05, 1, 5, 2.12, 2.2, 11.5, 1.37], ["W", -1.47, 1, 5, 2.18, 2.21, 12.2, 1.32], ["W", 0.84, 1, 5, 2.05, 2.16, 11.4, 1.47], ["C", -1.61, 1, 5, 2.04, 2.11, 10.2, -1.41], ["W", 1.46, 1, 6, 2.19, 2.3, 11.3, 1.45], ["W", 1.96, 1, 5, 2.14, 2.19, 11.3, 1.24], ["C", 1.61, 1, 6, 2.14, 2.21, 10.6, -1.48], ["C", -2.4, 1, 6, 2.14, 2.26, 11.6, -1.44], ["W", "bulk", null, 6, 2.2, 2.2, 10.4, 1.49], ["C", "bulk", null, 6, 2.2, 2.2, 10.4, -1.49]]}, "r²SCAN_other_forms": [{"repeat_in_coincidence_cells": 1, "boundary_energy_J_m2": 3.774, "excess_volume_A3_per_A2": 0.3}, {"repeat_in_coincidence_cells": 1, "boundary_energy_J_m2": 3.973, "excess_volume_A3_per_A2": 0.28}], "r²SCAN_structure": {"about": "The relaxed bicrystal, in Cartesian Å. One boundary lies at z = 13.15, and the other at about 0.", "cell": [[4.065, 0.0, 0.0], [0.218, 9.566, 0.0], [0.0, 0.0, 26.302]], "atoms": ["W 0.13 3.63 0.05", "C 1.08 8.16 0.62", "W 0.90 0.69 0.84", "C 2.07 4.11 0.91", "W 1.98 6.28 1.46", "C 2.90 0.22 1.61", "W 2.94 2.33 1.96", "C 4.02 5.90 2.22", "W 4.10 8.01 2.49", "C 0.90 1.89 2.64", "W 0.98 4.09 2.95", "C 2.06 7.57 3.22", "W 1.90 0.16 3.58", "C 3.00 3.63 3.70", "W 3.05 5.81 4.09", "C 4.15 9.28 4.29", "W 3.99 1.89 4.62", "C 1.01 5.36 4.79", "W 1.08 7.53 5.18", "C 1.96 1.44 5.34", "W 2.00 3.61 5.67", "C 3.11 7.09 5.88", "W 3.17 9.25 6.25", "C 4.04 3.17 6.38", "W 4.09 5.34 6.75", "C 1.13 8.81 6.97", "W 0.97 1.41 7.29", "C 2.06 4.91 7.45", "W 2.12 7.07 7.85", "C 3.01 0.96 8.02", "W 3.04 3.15 8.33", "C 4.15 6.63 8.56", "W 4.22 8.79 8.97", "C 1.02 2.70 9.03", "W 1.06 4.88 9.41", "C 2.17 8.34 9.70", "W 2.02 0.95 9.97", "C 3.08 4.44 10.10", "W 3.15 6.58 10.54", "C 0.07 0.53 10.75", "W 4.06 2.68 10.93", "C 1.12 6.12 11.26", "C 2.01 2.30 11.54", "W 1.20 8.28 11.68", "W 2.07 4.34 12.07", "C 3.27 7.69 12.31", "C 4.08 3.89 12.64", "W 1.14 1.12 12.96", "W 4.15 5.93 13.20", "C 3.21 1.41 13.77", "W 3.39 8.87 13.99", "C 2.21 5.45 14.06", "W 2.31 3.28 14.61", "C 1.38 9.35 14.76", "W 1.34 7.24 15.11", "C 0.27 3.66 15.37", "W 0.18 1.55 15.64", "C 3.38 7.67 15.79", "W 3.31 5.47 16.10", "C 2.22 1.99 16.37", "W 2.38 9.40 16.73", "C 1.28 5.94 16.85", "W 1.23 3.76 17.24", "C 0.13 0.29 17.44", "W 0.29 7.68 17.77", "C 3.27 4.21 17.94", "W 3.20 2.03 18.33", "C 2.32 8.12 18.49", "W 2.28 5.95 18.82", "C 1.18 2.48 19.03", "W 1.12 0.31 19.40", "C 0.24 6.39 19.53", "W 0.19 4.22 19.90", "C 3.15 0.76 20.12", "W 3.32 8.15 20.44", "C 2.23 4.66 20.60", "W 2.17 2.50 21.00", "C 1.28 8.60 21.17", "W 1.24 6.42 21.48", "C 0.13 2.94 21.71", "W 0.06 0.77 22.12", "C 3.26 6.86 22.19", "W 3.22 4.69 22.56", "C 2.11 1.23 22.85", "W 2.26 8.62 23.13", "C 1.20 5.12 23.25", "W 1.13 2.99 23.69", "C 4.21 9.04 23.90", "W 0.22 6.88 24.08", "C 3.17 3.45 24.41", "C 2.27 7.26 24.69", "W 3.08 1.28 24.83", "W 2.22 5.22 25.22", "C 1.01 1.88 25.46", "C 0.20 5.68 25.79", "W 3.15 8.45 26.11"]}, "run_times": ["search for the boundary's low forms, on the learned potential NEP89 (in LAMMPS) and the learned potential PET-MAD, 2 runs: 984 to 992 s each on 16 vCPUs (AMD EPYC, Intel Xeon).", "r²SCAN relaxation of the bulk, in our DFT code (2 atoms): 23 s on 16 vCPUs (AMD EPYC).", "r²SCAN relaxation of one form of the boundary, with single points of it and of the perfect crystal, in our DFT code, 3 runs (92 to 96 atoms): 364 to 1,482 s each on 16 vCPUs (AMD EPYC, Intel Xeon).", "r²SCAN relaxation of one form of the boundary, with single points of it and of the perfect crystal, in our DFT code (180 atoms): 1,303 s on 32 vCPUs (Intel Xeon).", "r²SCAN single points of the bicrystal and the perfect crystal, in our DFT code (96 atoms): 836 s on 16 vCPUs (AMD EPYC).", "search for the weakest cut, on the learned potential PET-MAD (96 atoms): 71 s on 16 vCPUs (Intel Xeon).", "r²SCAN relaxation and single point of the cleaved cell, in our DFT code, 3 runs (54 to 96 atoms): 43 to 79 s each on one H100.", "PBEsol relaxation of the bulk, in our DFT code (2 atoms): 26 s on 16 vCPUs (AMD EPYC).", "PBEsol single points of the bicrystal and the perfect crystal, in our DFT code (96 atoms): 26 s on one H100.", "PBEsol single point of the cleaved cell, in our DFT code (96 atoms): 25 s on one H100.", "RPBE relaxation of the bulk, in our DFT code (2 atoms): 22 s on 16 vCPUs (AMD EPYC).", "RPBE single points of the bicrystal and the perfect crystal, in our DFT code (96 atoms): 37 s on one H100.", "RPBE single point of the cleaved cell, in our DFT code (96 atoms): 28 s on one H100.", "r²SCAN single points of the bicrystal and the perfect crystal, in our DFT code, 2 runs (92 atoms): 40 to 53 s each on one H100.", "search for the perfect crystal's weakest flat cut, on the learned potential PET-MAD (54 atoms): 45 s on 8 vCPUs (AMD EPYC)."]}